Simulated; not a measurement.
{"material": "I-42d CaGeN₂(001) on I-42m Cu₂ZnGeS₄(001)", "family": "junctions of semiconductors and insulators", "design": {"substrate": "Cu2ZnGeS4", "film": "CaGeN2", "fit": 1}, "method": "One abrupt interface between two stoichiometric slabs in vacuum, at 0 K, with the film strained to the substrate. Indices are on the axes of each space group's standard setting. Each crystal was relaxed beforehand in r²SCAN+rVV10 in VASP. The learned potential PET-MAD ranked its faces and endings, and with D3 chose the arrangement, and but for magnetic metals and some other magnets set the film's thinning and inner displacements and each slab's far face, which DFT holds as they are. r²SCAN+rVV10 in our DFT code (PAW, 480 eV, dipole correction) relaxed up to 6 Å on each side of the interface, and the same atoms of each slab alone, for up to three pairs of endings. The values are those of the pair with the highest work of separation less the cost of its two cuts, which is the potential's less what the bare slabs gain in DFT. Band edges are those of the unstrained bulk crystals in HSE06, plus any spin–orbit shift from r²SCAN in VASP, lined up by the atoms' potentials in each slab's middle, and followed to the interface along any field there.", "check_against_measurements": {"summary": "The valence offsets were compared with published measurements on 103 pairs, whatever face was measured, and the conduction offsets on 40, many of them derived from measured gaps. They were 0.91 and 0.93 eV off (root mean square). Half of the valence offsets were within 0.38 eV, but 19 missed by over 1 eV, and the worst by 3.9 eV. Sorted afterwards, those with a face that is said to be made neutral by a partly filled plane, or with a warning of a field, did no better than predicting no change, and those with a gap of over 6 eV were about 1.2 eV off. The work and the dipole are unchecked. About a fifth of the library was added after this comparison: most of its magnets, ordered alloys and semimetals, every crystal of over 24 atoms, and those with Pr, Nd or a noble gas.", "properties": {"valence offset": {"bar": "missed, with a mean error in a change of 0.92 eV, against a bar of 0.35 and 1.76 for predicting no change", "least_change_taken_as_resolved": "0.95 eV"}, "conduction offset": {"bar": "missed, with a mean error in a change of 0.70 eV, against a bar of 0.35 and 1.42 for predicting no change", "least_change_taken_as_resolved": "0.95 eV"}}}, "warnings": ["Nothing tests how far the two crystals would react in time, or whether this interface could be grown. Other faces, endings or oxygen contents can give very different values."], "caution": "Some of these results are doubtful; see the notes after them.", "substrate": {"formula": "Cu2ZnGeS4", "space_group": "I-42m", "lattice_lengths_A": [5.262, 5.262, 10.58], "face": "(001)", "cells_in_the_ending": 1, "outer_planes_before_relaxing": "Cu, S₂ at 1.3 Å, ZnGe at 2.6 Å (the cut goes through a plane of Cu₂, and leaves it partly filled, with Cu)", "on_the_relaxed_bare_face": "each element's outermost atom lies at a depth of 0.0 Å for Cu, 0.3 Å for S, 1.6 Å for Zn and 1.7 Å for Ge", "hse06_gap_eV": 1.66, "r2scan_rvv10_gap_without_spin_orbit_coupling_eV": 0.8, "spin_orbit_coupling_included": true, "bare_ionisation_energy_eV": 5.41, "bare_electron_affinity_eV": 3.75}, "film": {"formula": "CaGeN2", "space_group": "I-42d", "lattice_lengths_A": [5.435, 5.435, 7.067], "face": "(001)", "cells_in_the_ending": 1, "outer_planes_before_relaxing": "N, CaGe at 0.9 Å, N₂ at 1.8 Å, CaGe at 2.7 Å (the cut goes through a plane of N₂, and leaves it partly filled, with N)", "on_the_relaxed_bare_face": "each element's outermost atom lies at a depth of 0.0 Å for N, 0.3 Å for Ca and 0.8 Å for Ge", "note": "The lattice lengths are the unstrained crystal's, and the bare levels the strained film's.", "hse06_gap_eV": 4.01, "r2scan_rvv10_gap_without_spin_orbit_coupling_eV": 3.28, "spin_orbit_coupling_included": true, "bare_ionisation_energy_eV": 4.98, "bare_electron_affinity_eV": 0.97}, "fit": "1 cell of CaGeN₂(001) on 1 of Cu₂ZnGeS₄(001), with [100] along [100], in 27.7 Å² and 84 atoms; the film is strained by −3.2% and −3.2% in the plane and +6.6% along its normal", "values": {"valence_offset_eV": -0.54, "conduction_offset_eV": 1.81, "work_of_separation_J_per_m2": 1.29, "shortest_distance_across_A": 1.87, "interface_dipole_eV": -0.98, "alignment": "straddling (type I), with the lower conduction edge in Cu₂ZnGeS₄ and the higher valence edge in Cu₂ZnGeS₄"}, "standard_errors": {}, "definitions": {"valence_offset_eV": "The film's valence edge less the substrate's.", "conduction_offset_eV": "The film's conduction edge less the substrate's.", "work_of_separation_J_per_m2": "The energy to part the interface into two relaxed slabs, with the film still strained.", "shortest_distance_across_A": "The shortest distance between an atom of the substrate and one of the film.", "interface_dipole_eV": "How far joining raises the film's levels against the substrate's, from where a common vacuum level puts them."}, "search": ["the learned potential PET-MAD, with D3's dispersion, relaxed 32 placings, and has a work of separation of 1.35 J/m² for this one", "Cu₂ZnGeS₄ ends, before relaxing and in one cell of its face, in Cu, S₂ at 1.3 Å, ZnGe at 2.6 Å (the cut goes through a plane of Cu₂, and leaves it partly filled, with Cu)", "CaGeN₂ ends, before relaxing and in one cell of its face, in N, CaGe at 0.9 Å, N₂ at 1.8 Å, CaGe at 2.7 Å (the cut goes through a plane of N₂, and leaves it partly filled, with N)"], "other_endings": [], "bonding": "shortest distance across 1.87 Å (N–Cu, the film's atom first); contacts within 1.17 times their covalent radii and 0.7 Å of both atoms' shortest: N–Cu 3.6 per nm² at 1.87 Å, Ca–S 3.6 per nm² at 2.87 Å", "structure": {"cell_A": [[5.262, 0.0, 0.0], [0.0, 5.262, 0.0], [0.0, 0.0, 60.48]], "symbols": "Cu S S Zn Ge S S Cu Cu S S Zn Ge S S Cu Cu S S Zn Ge S S Cu Cu S S Zn Ge S S Cu Cu S S Zn Ge S S Cu N Ca Ge N N Ca Ge N N Ca Ge N N Ca Ge N N Ca Ge N N Ca Ge N N Ca Ge N N Ca Ge N N Ca Ge N N Ca Ge N N Ca Ge N", "substrate_atoms": 40, "positions_from_the_learned_potential_A": [[2.62, 0.0, 6.92], [1.22, 1.54, 7.18], [4.03, 3.74, 7.18], [5.26, 0.0, 8.52], [2.63, 2.63, 8.56], [1.36, 3.93, 9.91], [3.9, 1.35, 9.91], [0.0, 2.63, 11.19], [2.63, 0.0, 11.22], [3.99, 3.99, 12.51], [1.28, 1.28, 12.51], [2.63, 2.63, 13.86], [0.0, 0.0, 13.86], [3.99, 1.28, 15.2], [1.28, 3.99, 15.2], [2.63, 0.0, 16.5], [0.0, 2.63, 16.5], [1.36, 1.36, 17.8], [3.91, 3.91, 17.8], [0.0, 0.0, 19.15], [2.63, 2.63, 19.15], [1.36, 3.91, 20.49], [3.91, 1.36, 20.49], [0.0, 2.63, 21.79], [2.63, 0.0, 21.79], [3.99, 3.99, 23.09], [1.28, 1.28, 23.09], [2.63, 2.63, 24.44], [0.0, 0.0, 24.44], [3.99, 1.28, 25.78], [1.28, 3.99, 25.78], [2.64, 5.26, 27.08], [0.0, 2.63, 27.09], [1.35, 1.33, 28.38], [3.91, 3.92, 28.38], [0.03, 5.22, 29.78], [2.62, 2.63, 29.7], [1.34, 3.79, 31.11], [3.93, 1.41, 31.03], [2.97, 4.91, 32.08], [2.66, 4.36, 53.56], [0.62, 5.09, 53.19], [3.1, 2.88, 52.76], [4.67, 3.33, 51.9], [1.99, 1.61, 52.03], [3.27, 5.17, 51.04], [0.71, 2.44, 50.96], [5.09, 1.11, 50.04], [1.63, 3.73, 49.99], [3.39, 2.48, 49.06], [0.73, 5.07, 49.08], [2.06, 0.72, 48.16], [4.7, 4.18, 48.1], [0.74, 2.46, 47.19], [3.37, 5.09, 47.19], [2.47, 3.77, 46.25], [4.27, 1.14, 46.25], [0.74, 5.09, 45.31], [3.37, 2.46, 45.31], [4.69, 3.36, 44.37], [2.05, 1.55, 44.37], [3.37, 5.09, 43.43], [0.74, 2.46, 43.42], [5.1, 1.14, 42.48], [1.64, 3.77, 42.48], [3.37, 2.46, 41.54], [0.74, 5.09, 41.54], [2.06, 0.73, 40.6], [4.68, 4.18, 40.6], [0.74, 2.46, 39.66], [3.37, 5.09, 39.66], [2.47, 3.77, 38.72], [4.27, 1.14, 38.74], [0.76, 5.11, 37.79], [3.39, 2.45, 37.77], [4.74, 3.36, 36.9], [2.09, 1.56, 36.79], [3.35, 5.02, 35.82], [0.75, 2.47, 35.89], [5.14, 1.21, 34.89], [1.59, 3.8, 34.9], [3.28, 2.33, 33.64], [0.41, 4.92, 34.07], [4.11, 4.37, 33.46]], "relaxed_positions_A": [[2.62, 0.0, 6.92], [1.22, 1.54, 7.18], [4.03, 3.74, 7.18], [5.26, 0.0, 8.52], [2.63, 2.63, 8.56], [1.36, 3.93, 9.91], [3.9, 1.35, 9.91], [0.0, 2.63, 11.19], [2.63, 0.0, 11.22], [3.99, 3.99, 12.51], [1.28, 1.28, 12.51], [2.63, 2.63, 13.86], [0.0, 0.0, 13.86], [3.99, 1.28, 15.2], [1.28, 3.99, 15.2], [2.63, 0.0, 16.5], [0.0, 2.63, 16.5], [1.36, 1.36, 17.8], [3.91, 3.91, 17.8], [0.0, 0.0, 19.15], [2.63, 2.63, 19.15], [1.36, 3.91, 20.49], [3.91, 1.36, 20.49], [0.0, 2.63, 21.79], [2.63, 0.0, 21.79], [3.99, 3.99, 23.09], [1.28, 1.28, 23.09], [2.63, 2.63, 24.44], [0.0, 0.0, 24.44], [3.99, 1.28, 25.78], [1.28, 3.99, 25.78], [2.64, 5.26, 27.08], [0.01, 2.62, 27.08], [1.35, 1.33, 28.38], [3.93, 3.92, 28.37], [0.04, 5.22, 29.77], [2.64, 2.63, 29.69], [1.34, 3.79, 31.11], [3.93, 1.4, 31.04], [2.99, 4.88, 32.09], [2.65, 4.37, 53.55], [0.6, 5.1, 53.19], [3.09, 2.88, 52.76], [4.65, 3.34, 51.9], [1.97, 1.61, 52.03], [3.26, 5.17, 51.04], [0.69, 2.45, 50.96], [5.07, 1.11, 50.04], [1.62, 3.73, 49.99], [3.37, 2.48, 49.06], [0.72, 5.08, 49.08], [2.05, 0.73, 48.16], [4.69, 4.19, 48.09], [0.72, 2.46, 47.19], [3.35, 5.09, 47.19], [2.45, 3.78, 46.24], [4.26, 1.14, 46.25], [0.72, 5.09, 45.31], [3.36, 2.46, 45.31], [4.67, 3.36, 44.37], [2.04, 1.56, 44.37], [3.36, 5.09, 43.42], [0.72, 2.46, 43.42], [5.08, 1.15, 42.48], [1.63, 3.77, 42.48], [3.35, 2.46, 41.54], [0.72, 5.09, 41.54], [2.04, 0.73, 40.6], [4.67, 4.19, 40.6], [0.72, 2.46, 39.66], [3.35, 5.09, 39.66], [2.45, 3.77, 38.72], [4.27, 1.15, 38.74], [0.75, 5.12, 37.81], [3.38, 2.46, 37.78], [4.73, 3.38, 36.93], [2.09, 1.56, 36.79], [3.34, 5.01, 35.85], [0.74, 2.48, 35.92], [5.11, 1.22, 34.93], [1.58, 3.81, 34.93], [3.25, 2.33, 33.67], [0.4, 4.94, 34.11], [4.12, 4.36, 33.48]], "largest_force_eV_per_A": 0.043}, "notes_on_the_results": {"known_limit": "Our DFT code often warns that a k-mesh, which is shifted off Γ, lacks the crystal's symmetry. For 107 bulk crystals with that warning, the HSE06 gaps were within 0.1 eV of VASP's. Its effect on the slabs is untested. ", "warnings": ["Cu₂ZnGeS₄'s bare levels, and so the dipole, are those of its partly filled plane, and may be far from a real surface's. So may the line-up, where the crystals hardly bond.", "CaGeN₂'s bare levels, and so the dipole, are those of its partly filled plane, and may be far from a real surface's. So may the line-up, where the crystals hardly bond."]}, "run_times": ["structure search with the learned potential PET-MAD and D3 (84 atoms): 217 s on 16 vCPUs (AMD EPYC).", "r²SCAN+rVV10 potentials and edges of a bulk crystal in our DFT code, 2 runs (8 atoms): 5 to 7 s each on 16 vCPUs (AMD EPYC).", "HSE06 band edges of a bulk crystal in our DFT code, 2 runs (8 atoms): 9 to 18 s each on 16 vCPUs (AMD EPYC, Intel Xeon).", "r²SCAN+rVV10 relaxation of a slab in our DFT code, 3 runs (40 to 84 atoms): 53 to 340 s each on 16 vCPUs (AMD EPYC, Intel Xeon).", "r²SCAN+rVV10 single point of a slab in our DFT code, 3 runs (40 to 84 atoms): 16 to 133 s each on 16 vCPUs (AMD EPYC, Intel Xeon)."]}